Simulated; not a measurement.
{"subject": "Diffusion of Ge in place of Al, with one Al vacancy, along the Σ5 (210)[001] symmetric tilt boundary of Al3Sc (L12)", "series": ["Vacancies, alone or with a guest, diffusing along the Σ5 (210)[001] symmetric tilt boundary of Al3Sc (L12), in which the moving element changes", "Diffusion of Ge in place of Al, with one Al vacancy, along grain boundaries of Al3Sc (L12), in which the boundary changes"], "method": "Plane-wave PAW r²SCAN, at a cutoff of 360 eV, with no spin–orbit coupling, zero-point energy, tunnelling or entropy. The periodic cell has 168 sites and one defect, 9.1 Å from its images. Its size is fixed, as are the atoms at its second boundary, 13.2 Å away. The perfect crystal's cell has 108 sites, and meshes that are about as dense. A learned potential proposed the defect's forms and the hops between them, some of several atoms at once, within about 4.5 Å of the boundary. An optimiser of ours then relaxed on r²SCAN's forces the forms that might be lowest, and the forms and saddles of the lowest routes, aiming at 0.03 eV/Å, on 3 k-points and with a Gaussian smearing of 0.25 eV. Those runs had no spin. It passed by those of the host's hops that the potential, corrected by the case's DFT results, put about 0.3 eV or more under their route's top. Hops in which atoms pass from site to site in a ring round the cell, or that take an antisite about half its width from the rest of the defect, were left out. Each relaxed hop was traced from end to end, in steps that move no atom by more than about 1 Å, so a short one may have no points but its ends and its top. No frequencies were calculated. Each energy is a single point on 18 k-points, with a search for lower electronic states, extrapolated from a smearing of 0.15 eV. There the program solves a few k-points and interpolates to the rest, and the search's trials take a coarser mesh. The other methods are such single points on r²SCAN's deciding structures, on 18 k-points, scaled to their own volume of Al3Sc: PBEsol (300 eV, lengths × 0.9961) and RPBE (300 eV, lengths × 1.0128). Lengths, charges and moments are r²SCAN's. A route is a chain of hops that carries Ge on without end, at least partly along the named direction, and its migration barrier is its highest point over that defect's lowest form. A guest and its vacancy or extra atom travel together, within about half the cell's width, so routes on which they part are left out. Of the host's atoms only Al was sent from site to site, so forms and routes with antisites weren't sought, though any that turned up count. They could raise or lower the barrier. Each migration barrier counts from the lowest state in its own cell, so where the boundary binds the mover it can have a higher one than the crystal and still carry more.", "known_errors": "In random cases without a gap, a second search, twice as hard and on another potential, changed the easiest direction's value by 0.03 eV on average (2% of the mean value), and by over 0.1 eV in 4 of 32, and the other direction's by 0.02 eV on average (1% of the mean value), and by over 0.1 eV in 3 of 32. In tests, mostly of metals' grain boundaries, a new search in a cell of about twice the area changed the easiest direction's value by 0.15 eV on average (8% of the mean value), and by over 0.1 eV in 7 of 12, and the other direction's by 0.13 eV on average (6% of the mean value), and by over 0.1 eV in 3 of 11. One ordered boundary or interface at 0 K isn't a real one, which is more disordered and has many routes. ", "lab_check": "Too few measurements could be compared to pass or fail our migration barriers in conducting compounds. The mean error of r²SCAN was 1.56 eV for 3 loosely measured activation energies of guests in films of TiN (205% of their size, with all of ours too high). Such measurements disagree widely, and a film may have open gaps between its grains.", "clean_boundary": {"method": "r²SCAN", "crystal": "L12", "sigma": 5, "disorientation_deg": 36.87, "energy_J_m2": 0.9, "excess_volume_A": 0.41, "work_of_separation_J_m2": 2.28, "roomiest_hole_radius_A": 2.34, "roomiest_hole_radius_in_the_bulk_A": 2.04, "repeat_in_coincidence_cells": 1, "found_by": "A search of 1,721 trials on interatomic potentials, ranked by the learned PET-MAD, varied the grains' slide, the boundary's number of atoms and its repeat, at the crystal's composition. r²SCAN relaxed the lowest candidates, and this is the lowest of those that ended soundly, or the simplest that ties with it. Another form lies within 3% of its energy."}, "in_the_perfect_crystal": [{"defect": "Ge in place of Al, with one Al vacancy", "searched": {"PET-MAD": {"starts": 30, "forms": 9, "paths": 22}, "r²SCAN": {"forms": 3, "paths": 3, "further_tops_looked_at": 3}}, "forms": [{"form": "A", "Ge": {"neighbours_A": {"Sc": [2.82, 2.82, 2.86, 2.86], "Al": [2.88, 2.88, 2.93, 2.94, 2.95, 2.96, 2.96]}, "next_atom_beyond_those_A": 4.01, "Voronoi_volume_A3": 18.5, "from_the_nearest_Al_site_A": 0.06, "Bader_charge_e": -1.42}, "emptiest_Al_site_before_it_was_emptied": {"neighbours_A": {"Sc": [2.89, 2.89, 2.89, 2.89], "Al": [2.89, 2.89, 2.89, 2.89, 2.89, 2.89, 2.89, 2.89]}, "next_atom_beyond_those_A": 4.09, "Voronoi_volume_A3": 17.1}, "nearest_atom_to_that_site_now_A": 2.83, "Ge_to_that_A": 2.83, "over_the_lowest_form_eV": {"r²SCAN": 0.0}}, {"form": "B", "Ge": {"neighbours_A": {"Sc": [2.81, 2.81, 2.86, 2.86], "Al": [2.91, 2.92, 2.93, 2.93, 2.93, 2.93, 2.96, 2.96]}, "next_atom_beyond_those_A": 4.07, "Voronoi_volume_A3": 17.2, "from_the_nearest_Al_site_A": 0.04, "Bader_charge_e": -1.45}, "emptiest_Al_site_before_it_was_emptied": {"neighbours_A": {"Sc": [2.89, 2.89, 2.89, 2.89], "Al": [2.89, 2.89, 2.89, 2.89, 2.89, 2.89, 2.89, 2.89]}, "next_atom_beyond_those_A": 4.09, "Voronoi_volume_A3": 17.1}, "nearest_atom_to_that_site_now_A": 2.85, "Ge_to_that_A": 4.05, "over_the_lowest_form_eV": {"r²SCAN": 0.27}}], "main_hops": [{"hop": 1, "between_forms": ["A", "A"], "atoms_that_move_A": [["Ge", 2.78]], "Ge_at_the_top": {"neighbours_A": {"Al": [2.51, 2.51, 2.93, 2.94], "Sc": [2.71, 2.71]}, "next_atom_beyond_those_A": 3.51, "Voronoi_volume_A3": 21.3, "Bader_charge_e": -1.47}, "top_over_its_two_ends_eV": {"r²SCAN": [0.94, 0.94]}, "top_over_the_lowest_form_eV": {"r²SCAN": 0.94}}, {"hop": 2, "between_forms": ["A", "B"], "atoms_that_move_A": [["Al", 2.87]], "Al_at_the_top": {"neighbours_A": {"Al": [2.52, 2.52, 2.86, 2.91], "Sc": [2.8, 2.8]}, "next_atom_beyond_those_A": 3.53, "Voronoi_volume_A3": 21.6, "Bader_charge_e": -0.76}, "top_over_its_two_ends_eV": {"r²SCAN": [1.22, 0.94]}, "top_over_the_lowest_form_eV": {"r²SCAN": 1.22}}], "lowest_route_in_any_direction": {"hops_in_a_repeat": 6, "repeat_A": 4.09, "highest_hop": 2, "migration_barrier_eV": {"r²SCAN": 1.22, "PBEsol": 1.15, "RPBE": 1.05}}}], "at_the_boundary": [{"defect": "Ge in place of Al, with one Al vacancy", "searched": {"PET-MAD": {"starts": 131, "forms": 143, "paths": 488}, "r²SCAN": {"forms": 15, "paths": 10, "further_tops_looked_at": 1}}, "forms": [{"form": "A", "Ge": {"height_A": 1.1, "neighbours_A": {"Al": [2.75, 2.89, 2.92, 2.92, 2.98], "Sc": [2.8, 2.81, 2.83, 2.83]}, "next_atom_beyond_those_A": 3.83, "Voronoi_volume_A3": 20.0, "from_the_nearest_Al_site_A": 0.27}, "emptiest_Al_site_before_it_was_emptied": {"height_A": 0.22, "neighbours_A": {"Al": [2.56, 2.6, 2.69, 2.76, 2.76, 2.86], "Sc": [3.07, 3.07, 3.31, 3.31]}, "next_atom_beyond_those_A": 3.94, "Voronoi_volume_A3": 18.8}, "nearest_atom_to_that_site_now_A": 2.14, "Ge_to_that_A": 2.29, "over_the_lowest_form_eV": {"r²SCAN": 0.0}}, {"form": "B", "Ge": {"height_A": 2.23, "neighbours_A": {"Al": [2.53, 2.7, 2.73, 2.73, 2.77], "Sc": [2.82, 2.82, 2.85, 2.86]}, "next_atom_beyond_those_A": 3.75, "Voronoi_volume_A3": 16.8, "from_the_nearest_Al_site_A": 0.07}, "emptiest_Al_site_before_it_was_emptied": {"height_A": 1.26, "neighbours_A": {"Al": [2.56, 2.69, 2.75, 2.77, 2.77, 3.07], "Sc": [2.85, 2.85, 2.96, 2.96]}, "next_atom_beyond_those_A": 3.89, "Voronoi_volume_A3": 17.1}, "nearest_atom_to_that_site_now_A": 2.33, "Ge_to_that_A": 3.12, "over_the_lowest_form_eV": {"r²SCAN": 0.06}}, {"form": "C", "Ge": {"height_A": 0.99, "neighbours_A": {"Al": [2.61, 2.67, 2.67, 2.89], "Sc": [2.83, 2.83, 2.98, 2.98]}, "next_atom_beyond_those_A": 3.29, "Voronoi_volume_A3": 18.7, "from_the_nearest_Al_site_A": 0.4}, "emptiest_Al_site_before_it_was_emptied": {"height_A": 0.22, "neighbours_A": {"Al": [2.56, 2.6, 2.69, 2.76, 2.76, 2.86], "Sc": [3.07, 3.07, 3.31, 3.31]}, "next_atom_beyond_those_A": 3.94, "Voronoi_volume_A3": 18.8}, "nearest_atom_to_that_site_now_A": 2.28, "Ge_to_that_A": 2.31, "over_the_lowest_form_eV": {"r²SCAN": 0.16}}, {"form": "D", "Ge": {"height_A": 0.21, "neighbours_A": {"Al": [2.54, 2.61, 2.72, 2.72, 2.92], "Sc": [3.06, 3.07, 3.21, 3.22]}, "next_atom_beyond_those_A": 3.93, "Voronoi_volume_A3": 20.2, "from_the_nearest_Al_site_A": 0.05}, "emptiest_Al_site_before_it_was_emptied": {"height_A": 1.26, "neighbours_A": {"Al": [2.56, 2.69, 2.75, 2.77, 2.77, 3.07], "Sc": [2.85, 2.85, 2.96, 2.96]}, "next_atom_beyond_those_A": 3.89, "Voronoi_volume_A3": 17.1}, "nearest_atom_to_that_site_now_A": 2.34, "Ge_to_that_A": 2.64, "over_the_lowest_form_eV": {"r²SCAN": 0.42}}, {"form": "E", "Ge": {"height_A": 0.24, "neighbours_A": {"Al": [2.55, 2.59, 2.68, 2.74, 2.75, 2.87], "Sc": [3.02, 3.06]}, "next_atom_beyond_those_A": 3.35, "Voronoi_volume_A3": 18.7, "from_the_nearest_Al_site_A": 0.04}, "emptiest_Al_site_before_it_was_emptied": {"height_A": 1.26, "neighbours_A": {"Al": [2.56, 2.69, 2.75, 2.77, 2.77, 3.07], "Sc": [2.85, 2.85, 2.96, 2.96]}, "next_atom_beyond_those_A": 3.89, "Voronoi_volume_A3": 17.1}, "nearest_atom_to_that_site_now_A": 2.35, "Ge_to_that_A": 4.83, "over_the_lowest_form_eV": {"r²SCAN": 0.64}}, {"form": "F", "Ge": {"height_A": 0.38, "neighbours_A": {"Al": [2.49, 2.62, 2.65, 2.66, 3.09, 3.15], "Sc": [2.68, 2.75, 2.76]}, "next_atom_beyond_those_A": 3.72, "Voronoi_volume_A3": 16.9, "from_the_nearest_Al_site_A": 1.85}, "emptiest_Al_site_before_it_was_emptied": {"height_A": 1.26, "neighbours_A": {"Al": [2.56, 2.69, 2.75, 2.77, 2.77, 3.07], "Sc": [2.85, 2.85, 2.96, 2.96]}, "next_atom_beyond_those_A": 3.89, "Voronoi_volume_A3": 17.1}, "nearest_atom_to_that_site_now_A": 2.23, "Ge_to_that_A": 3.21, "over_the_lowest_form_eV": {"r²SCAN": 0.65}}, {"form": "G", "Ge": {"height_A": 0.22, "neighbours_A": {"Al": [2.56, 2.59, 2.68, 2.76, 2.82, 2.92], "Sc": [2.92, 3.02, 3.14, 3.21]}, "next_atom_beyond_those_A": 3.94, "Voronoi_volume_A3": 18.3, "from_the_nearest_Al_site_A": 0.05}, "emptiest_Al_site_before_it_was_emptied": {"height_A": 0.22, "neighbours_A": {"Al": [2.56, 2.6, 2.69, 2.76, 2.76, 2.86], "Sc": [3.07, 3.07, 3.31, 3.31]}, "next_atom_beyond_those_A": 3.94, "Voronoi_volume_A3": 18.8}, "nearest_atom_to_that_site_now_A": 2.19, "Ge_to_that_A": 6.13, "over_the_lowest_form_eV": {"r²SCAN": 0.65}}, {"form": "H", "Ge": {"height_A": 0.2, "neighbours_A": {"Al": [2.57, 2.59, 2.75, 2.76, 2.84, 2.92], "Sc": [2.98, 3.0, 3.05, 3.25]}, "next_atom_beyond_those_A": 3.93, "Voronoi_volume_A3": 18.4, "from_the_nearest_Al_site_A": 0.05}, "emptiest_Al_site_before_it_was_emptied": {"height_A": 1.93, "neighbours_A": {"Al": [2.76, 2.76, 2.77, 2.77, 2.89, 2.89, 2.98, 2.98], "Sc": [2.94, 2.95, 3.11, 3.24]}, "next_atom_beyond_those_A": 4.09, "Voronoi_volume_A3": 17.5}, "nearest_atom_to_that_site_now_A": 2.23, "Ge_to_that_A": 4.87, "over_the_lowest_form_eV": {"r²SCAN": 1.17}}], "main_hops": [{"hop": 1, "between_forms": ["D", "C"], "atoms_that_move_A": [["Ge", 2.26]], "Ge_at_the_top": {"height_A": 0.46, "neighbours_A": {"Al": [2.55, 2.55, 2.57]}, "next_atom_beyond_those_A": 2.88, "Voronoi_volume_A3": 21.0}, "top_over_its_two_ends_eV": {"r²SCAN": [0.39, 0.65]}, "top_over_the_lowest_form_eV": {"r²SCAN": 0.81}}, {"hop": 2, "between_forms": ["F", "E"], "atoms_that_move_A": [["Ge", 1.87]], "Ge_at_the_top": {"height_A": 0.07, "neighbours_A": {"Al": [2.52, 2.52, 2.56, 2.74], "Sc": [2.77, 2.96]}, "next_atom_beyond_those_A": 3.18, "Voronoi_volume_A3": 18.5}, "top_over_its_two_ends_eV": {"r²SCAN": [0.23, 0.24]}, "top_over_the_lowest_form_eV": {"r²SCAN": 0.88}}, {"hop": 3, "between_forms": ["one that isn't listed", "H"], "atoms_that_move_A": [["Al", 2.27]], "Al_at_the_top": {"height_A": 0.66, "neighbours_A": {"Al": [2.6, 2.66, 2.82, 3.06, 3.09, 3.15], "Sc": [2.84, 2.93]}, "next_atom_beyond_those_A": 3.47, "Voronoi_volume_A3": 20.8}, "top_over_the_lowest_form_eV": {"r²SCAN": 1.23}}, {"hop": 4, "between_forms": ["G", "H"], "atoms_that_move_A": [["Al", 2.17]], "Al_at_the_top": {"height_A": 0.72, "neighbours_A": {"Al": [2.6, 2.66, 2.82, 3.08, 3.13, 3.16], "Sc": [2.85, 2.97]}, "next_atom_beyond_those_A": 3.48, "Voronoi_volume_A3": 21.0}, "top_over_its_two_ends_eV": {"r²SCAN": [0.61, 0.09]}, "top_over_the_lowest_form_eV": {"r²SCAN": 1.26}}], "lowest_route_along_[001]": {"hops_in_a_repeat": 10, "repeat_A": {"[001]": 4.09, "[1-20]": 0.0}, "highest_hop": 4, "migration_barrier_eV": {"r²SCAN": 1.26, "PBEsol": 1.01, "RPBE": 1.01}}, "lowest_route_along_[1-20]": {"hops_in_a_repeat": 36, "repeat_A": {"[001]": 0.0, "[1-20]": 9.14}, "highest_hop": 4, "migration_barrier_eV": {"r²SCAN": 1.26, "PBEsol": 1.01, "RPBE": 1.01}}}], "result": {"in the perfect crystal": {"migration_barrier_eV": {"r²SCAN": 1.22, "PBEsol": 1.15, "RPBE": 1.05}}, "along [001]": {"migration_barrier_eV": {"r²SCAN": 1.26, "PBEsol": 1.01, "RPBE": 1.01}}, "along [1-20]": {"migration_barrier_eV": {"r²SCAN": 1.26, "PBEsol": 1.01, "RPBE": 1.01}}, "segregation_energy_eV_negative_if_bound": {"r²SCAN": -1.26, "PBEsol": -1.27, "RPBE": -1.13}, "easiest_top_over_the_lowest_state_in_the_perfect_crystal_eV": {"r²SCAN": 0.0, "PBEsol": -0.26, "RPBE": -0.11}, "easiest_direction_less_the_perfect_crystal_eV": {"r²SCAN": 0.04, "PBEsol": -0.14, "RPBE": -0.04}, "agreement": "In PBEsol the migration barrier is lower along the boundary. In r²SCAN and RPBE the difference is within 0.05 eV of zero. They span 0.18 eV, or 129% of the largest.", "with_the_segregation_energy_counted": {"about": "That difference plus the segregation energy is the change in the activation energy of the flux that this defect carries, while it's dilute and in equilibrium with the perfect crystal. A strongly bound one soon fills its sites, and then gains less. Another defect may carry more.", "easiest_direction_less_the_perfect_crystal_eV": {"r²SCAN": -1.22, "PBEsol": -1.42, "RPBE": -1.17}, "agreement": "The methods agree on the sign. In r²SCAN, PBEsol and RPBE that flux has a lower activation energy along the boundary. They span 0.25 eV, or 18% of the largest."}, "log10_rates": {"about": "The common logarithm of (kT/h) exp(−E/kT), per second, with that migration barrier as E. The prefactor is assumed, and entropies and correlation are left out, so it may be off by a few powers of ten. It's for a defect that is already there.", "at_100_C": {"easiest direction": {"r²SCAN": -4.1, "PBEsol": -0.8, "RPBE": -0.8, "spread": 3.3}, "perfect crystal": {"r²SCAN": -3.6, "PBEsol": -2.6, "RPBE": -1.3, "spread": 2.3}}, "at_400_C": {"easiest direction": {"r²SCAN": 3.7, "PBEsol": 5.6, "RPBE": 5.6, "spread": 1.9}, "perfect crystal": {"r²SCAN": 4.0, "PBEsol": 4.5, "RPBE": 5.3, "spread": 1.3}}}}, "structures": {"of": "Ge in place of Al, with one Al vacancy, at the boundary, relaxed in r²SCAN", "cell_A": [[12.2598, 0.0, 0.0], [0.0, 9.1379, 0.0], [0.0, 0.0, 26.415]], "boundary_at_z_A": 13.21, "symbols": "Sc Sc Sc Sc Sc Sc Al Al Al Al Al Al Al Al Al Al Al Al Al Al Al Al Al Al Sc Sc Sc Sc Sc Sc Sc Sc Sc Sc Sc Sc Sc Sc Sc Sc Sc Sc Sc Sc Sc Sc Sc Sc Sc Sc Sc Sc Sc Sc Sc Sc Sc Sc Sc Sc Al Al Al Al Al Al Al Al Al Al Al Al Al Al Al Al Al Al Al Al Al Al Al Al Al Al Al Al Al Al Al Al Al Al Al Al Al Al Al Al Al Al Al Al Al Al Al Al Al Al Al Al Al Al Al Al Al Al Al Al Al Al Al Al Al Al Al Al Al Al Al Al Al Al Al Al Al Al Al Al Al Al Al Al Al Al Al Al Al Al Al Al Al Al Al Al Al Al Al Al Al Al Al Al Al Al Ge", "lowest_form_A": [[0.0, 8.48, 0.87], [0.0, 3.91, 25.54], [4.09, 8.48, 0.87], [4.09, 3.91, 25.54], [8.17, 8.48, 0.87], [8.17, 3.91, 25.54], [2.04, 1.54, 0.22], [2.04, 4.02, 1.26], [0.0, 2.27, 1.93], [0.0, 6.84, 24.49], [2.04, 8.59, 25.15], [2.04, 6.11, 26.2], [6.13, 1.54, 0.22], [6.13, 4.02, 1.26], [4.09, 2.27, 1.93], [4.09, 6.84, 24.49], [6.13, 8.59, 25.15], [6.13, 6.11, 26.2], [10.22, 1.54, 0.22], [10.22, 4.02, 1.26], [8.17, 2.27, 1.93], [8.17, 6.84, 24.49], [10.22, 8.59, 25.15], [10.22, 6.11, 26.2], [0.0, 5.02, 2.99], [0.0, 1.39, 4.76], [0.01, 6.86, 6.64], [0.01, 3.19, 8.51], [0.02, 8.69, 10.32], [-0.09, 5.13, 12.3], [0.0, 0.74, 14.02], [0.07, 4.14, 16.03], [0.01, 7.77, 17.93], [0.01, 2.29, 19.79], [0.0, 5.96, 21.65], [0.0, 0.46, 23.43], [4.08, 5.02, 2.99], [4.08, 1.39, 4.76], [4.08, 6.86, 6.64], [4.07, 3.19, 8.51], [4.06, 8.69, 10.32], [4.18, 5.13, 12.3], [4.09, 0.74, 14.02], [4.02, 4.14, 16.03], [4.08, 7.77, 17.93], [4.08, 2.29, 19.79], [4.08, 5.96, 21.65], [4.08, 0.46, 23.42], [8.17, 5.02, 2.99], [8.17, 1.39, 4.76], [8.17, 6.86, 6.62], [8.17, 3.19, 8.47], [8.17, 8.68, 10.25], [8.17, 5.24, 12.32], [8.17, 0.7, 14.07], [8.17, 4.13, 16.16], [8.17, 7.76, 17.93], [8.17, 2.3, 19.79], [8.17, 5.96, 21.65], [8.17, 0.46, 23.43], [2.04, 6.92, 2.26], [2.04, 0.46, 2.87], [0.0, 7.79, 3.85], [2.04, 3.2, 3.9], [2.04, 5.93, 4.83], [2.04, 8.69, 5.69], [0.0, 4.11, 5.73], [2.04, 2.29, 6.64], [0.02, 0.46, 7.54], [2.04, 5.02, 7.58], [2.04, 7.77, 8.49], [2.04, 1.38, 9.41], [0.06, 5.94, 9.45], [2.04, 4.13, 10.41], [2.04, 6.83, 11.34], [0.04, 2.3, 11.32], [2.04, 3.12, 13.13], [2.04, 5.6, 14.16], [-0.04, 6.94, 15.08], [2.04, 2.12, 15.49], [2.04, 8.62, 15.95], [-0.01, 1.36, 17.01], [2.04, 5.97, 17.0], [2.04, 3.24, 17.96], [2.04, 0.47, 18.8], [0.01, 5.03, 18.85], [2.04, 6.86, 19.78], [0.0, 8.69, 20.69], [2.04, 4.12, 20.74], [2.04, 1.36, 21.58], [2.04, 7.77, 22.52], [-0.0, 3.23, 22.57], [2.04, 5.03, 23.54], [2.04, 2.36, 24.15], [6.13, 6.92, 2.26], [6.13, 0.46, 2.87], [4.08, 7.79, 3.85], [6.12, 3.2, 3.9], [6.12, 5.93, 4.83], [6.12, 8.69, 5.67], [4.08, 4.11, 5.73], [6.12, 2.29, 6.62], [4.07, 0.46, 7.54], [6.12, 5.03, 7.58], [6.12, 7.79, 8.42], [6.12, 1.37, 9.33], [4.03, 5.94, 9.45], [6.13, 4.1, 10.35], [6.13, 6.78, 10.94], [4.05, 2.3, 11.32], [6.14, 0.59, 11.94], [6.15, 3.04, 13.01], [6.13, 7.64, 13.4], [6.15, 5.16, 14.45], [4.12, 6.94, 15.07], [6.13, 2.24, 15.46], [6.13, 8.7, 16.05], [4.1, 1.36, 17.01], [6.11, 5.96, 17.05], [6.11, 3.24, 17.98], [6.13, 0.46, 18.84], [4.07, 5.03, 18.85], [6.12, 6.86, 19.78], [4.08, 8.68, 20.69], [6.12, 4.12, 20.74], [6.13, 1.36, 21.58], [6.13, 7.77, 22.52], [4.08, 3.23, 22.57], [6.13, 5.03, 23.54], [6.13, 2.36, 24.15], [10.22, 6.92, 2.26], [10.22, 0.46, 2.87], [8.17, 7.8, 3.84], [10.22, 3.2, 3.9], [10.22, 5.93, 4.83], [10.22, 8.69, 5.67], [8.17, 4.11, 5.72], [10.22, 2.29, 6.62], [8.17, 0.46, 7.52], [10.23, 5.03, 7.58], [10.23, 7.79, 8.42], [10.22, 1.37, 9.33], [8.17, 5.92, 9.38], [10.21, 4.1, 10.35], [10.22, 6.78, 10.94], [8.17, 2.31, 11.27], [10.21, 0.59, 11.94], [10.19, 3.04, 13.01], [10.22, 7.64, 13.4], [10.2, 5.16, 14.45], [8.17, 6.9, 15.12], [10.22, 2.24, 15.46], [10.22, 8.7, 16.06], [8.17, 1.36, 17.02], [10.24, 5.96, 17.05], [10.24, 3.24, 17.98], [10.22, 0.46, 18.84], [8.17, 5.04, 18.89], [10.22, 6.86, 19.78], [8.17, 8.69, 20.69], [10.22, 4.12, 20.74], [10.22, 1.36, 21.58], [10.22, 7.77, 22.52], [8.17, 3.23, 22.57], [10.21, 5.03, 23.54], [10.22, 2.36, 24.15], [2.04, 0.33, 12.11]], "top_of_the_easiest_route_A": [[0.0, 8.48, 0.87], [0.0, 3.91, 25.54], [4.09, 8.48, 0.87], [4.09, 3.91, 25.54], [8.17, 8.48, 0.87], [8.17, 3.91, 25.54], [2.04, 1.54, 0.22], [2.04, 4.02, 1.26], [0.0, 2.27, 1.93], [0.0, 6.84, 24.49], [2.04, 8.59, 25.15], [2.04, 6.11, 26.2], [6.13, 1.54, 0.22], [6.13, 4.02, 1.26], [4.09, 2.27, 1.93], [4.09, 6.84, 24.49], [6.13, 8.59, 25.15], [6.13, 6.11, 26.2], [10.22, 1.54, 0.22], [10.22, 4.02, 1.26], [8.17, 2.27, 1.93], [8.17, 6.84, 24.49], [10.22, 8.59, 25.15], [10.22, 6.11, 26.2], [0.0, 5.01, 2.99], [-0.0, 1.36, 4.76], [-0.0, 6.82, 6.61], [-0.01, 3.14, 8.46], [0.02, 8.62, 10.29], [0.01, 5.12, 12.32], [-0.01, 0.8, 14.07], [0.02, 4.21, 16.17], [0.01, 7.81, 17.93], [-0.0, 2.35, 19.8], [-0.0, 5.99, 21.65], [-0.0, 0.48, 23.43], [4.09, 5.01, 2.99], [4.09, 1.36, 4.76], [4.1, 6.82, 6.64], [4.1, 3.14, 8.5], [4.07, 8.61, 10.34], [4.02, 4.93, 12.25], [3.97, 1.0, 14.02], [4.13, 4.18, 16.07], [4.1, 7.81, 17.92], [4.1, 2.34, 19.78], [4.09, 5.99, 21.64], [4.09, 0.48, 23.43], [8.17, 5.01, 3.0], [8.17, 1.36, 4.77], [8.16, 6.82, 6.64], [8.16, 3.15, 8.51], [8.15, 8.61, 10.32], [8.26, 5.05, 12.28], [8.26, 0.8, 14.08], [8.14, 4.18, 16.08], [8.15, 7.82, 17.89], [8.17, 2.34, 19.79], [8.17, 5.99, 21.65], [8.17, 0.47, 23.43], [2.05, 6.91, 2.26], [2.04, 0.45, 2.87], [0.0, 7.78, 3.84], [2.04, 3.18, 3.89], [2.05, 5.9, 4.83], [2.05, 8.66, 5.67], [-0.0, 4.08, 5.72], [2.05, 2.25, 6.62], [-0.0, 0.42, 7.53], [2.05, 4.99, 7.58], [2.05, 7.73, 8.43], [2.04, 1.32, 9.31], [-0.0, 5.87, 9.38], [2.03, 4.03, 10.29], [2.05, 6.67, 10.96], [-0.03, 2.28, 11.24], [2.02, 0.67, 11.91], [1.91, 7.73, 13.34], [2.13, 5.31, 14.45], [-0.01, 6.94, 15.11], [2.01, 2.32, 15.52], [2.07, 8.74, 16.01], [-0.0, 1.41, 17.04], [2.07, 6.01, 17.07], [2.06, 3.3, 18.02], [2.05, 0.52, 18.83], [0.0, 5.09, 18.89], [2.05, 6.91, 19.78], [0.0, 8.72, 20.69], [2.05, 4.16, 20.75], [2.05, 1.4, 21.58], [2.04, 7.8, 22.52], [0.0, 3.25, 22.58], [2.04, 5.05, 23.54], [2.04, 2.37, 24.15], [6.13, 6.91, 2.26], [6.13, 0.45, 2.87], [4.09, 7.78, 3.84], [6.13, 3.18, 3.9], [6.13, 5.91, 4.83], [6.13, 8.66, 5.69], [4.09, 4.08, 5.73], [6.13, 2.24, 6.64], [4.1, 0.41, 7.55], [6.13, 4.98, 7.57], [6.12, 7.72, 8.5], [6.13, 1.3, 9.43], [4.14, 5.88, 9.43], [6.14, 4.08, 10.38], [6.1, 6.77, 11.38], [4.16, 2.2, 11.27], [6.16, 3.0, 13.06], [6.11, 9.42, 12.2], [6.14, 5.37, 14.24], [4.47, 7.33, 13.93], [6.14, 2.2, 15.49], [6.07, 8.65, 15.84], [4.08, 1.39, 17.0], [6.13, 6.02, 16.98], [6.13, 3.29, 17.97], [6.13, 0.51, 18.8], [4.11, 5.09, 18.85], [6.13, 6.9, 19.77], [4.09, 8.72, 20.69], [6.13, 4.16, 20.74], [6.13, 1.39, 21.58], [6.13, 7.8, 22.51], [4.09, 3.25, 22.57], [6.13, 5.05, 23.54], [6.13, 2.37, 24.15], [10.22, 6.91, 2.26], [10.21, 0.45, 2.87], [8.17, 7.78, 3.85], [10.21, 3.18, 3.89], [10.21, 5.9, 4.83], [10.21, 8.66, 5.67], [8.17, 4.08, 5.73], [10.2, 2.25, 6.62], [8.16, 0.42, 7.55], [10.2, 4.99, 7.58], [10.21, 7.74, 8.43], [10.21, 1.32, 9.34], [8.12, 5.89, 9.44], [10.22, 4.05, 10.34], [10.22, 6.71, 10.96], [8.14, 2.21, 11.32], [10.23, 0.56, 11.94], [10.22, 3.01, 13.0], [10.22, 7.64, 13.4], [10.24, 5.16, 14.44], [8.17, 6.95, 15.03], [10.24, 2.31, 15.48], [10.23, 8.75, 16.06], [8.19, 1.41, 17.02], [10.2, 6.01, 17.04], [10.21, 3.3, 18.0], [10.22, 0.5, 18.84], [8.16, 5.09, 18.86], [10.21, 6.9, 19.77], [8.17, 8.72, 20.68], [10.21, 4.16, 20.74], [10.21, 1.39, 21.59], [10.21, 7.8, 22.51], [8.17, 3.25, 22.57], [10.21, 5.05, 23.54], [10.22, 2.37, 24.15], [1.96, 3.08, 13.1]]}, "run_times": ["search for forms and paths on the learned potential PET-MAD (167 atoms): 3,379 s on 16 vCPUs (Intel Xeon).", "force constants on the learned potential PET-MAD, from which DFT's optimiser starts, 7 runs (167 atoms): 44 to 264 s each on 8 vCPUs (AMD EPYC, Intel Xeon).", "r²SCAN relaxations of forms, paths and saddles in the DFT code, 7 runs (167 atoms): 12 to 68 s each on one H100.", "search for forms and paths on the learned potential PET-MAD, 9 runs (107 to 167 atoms): 3 to 286 s each on 8 vCPUs (AMD EPYC, Intel Xeon).", "r²SCAN single point, with a search for lower electronic states, in the DFT code, 12 runs (167 atoms): 25 to 32 s each on one H100.", "PBEsol stresses of the perfect crystal, for its lattice, in the DFT code (4 atoms): 5 s on 16 vCPUs (AMD EPYC).", "PBEsol single point, with a search for lower electronic states, in the DFT code, 3 runs (167 atoms): 17 to 21 s each on one H100.", "RPBE stresses of the perfect crystal, for its lattice, in the DFT code (4 atoms): 5 s on 16 vCPUs (AMD EPYC).", "RPBE single point, with a search for lower electronic states, in the DFT code, 3 runs (167 atoms): 17 s each on one H100.", "r²SCAN single point, with a search for lower electronic states, in the DFT code (168 atoms): 477 s on 16 vCPUs (Intel Xeon).", "PBEsol single point, with a search for lower electronic states, in the DFT code (168 atoms): 15 s on one H200.", "RPBE single point, with a search for lower electronic states, in the DFT code (168 atoms): 15 s on one H200.", "r²SCAN relaxations of forms, paths and saddles in the DFT code, 4 runs (107 atoms): 92 to 424 s each on 8 vCPUs (AMD EPYC 9755).", "r²SCAN single point, with a search for lower electronic states, in the DFT code, 5 runs (107 to 108 atoms): 249 to 385 s each on 8 vCPUs (AMD EPYC 9755, Intel Xeon).", "PBEsol single point, with a search for lower electronic states, in the DFT code, 3 runs (107 to 108 atoms): 85 to 91 s each on 8 vCPUs (AMD EPYC, AMD EPYC 9755).", "RPBE single point, with a search for lower electronic states, in the DFT code, 3 runs (107 to 108 atoms): 91 to 99 s each on 8 vCPUs (AMD EPYC, AMD EPYC 9755)."]}